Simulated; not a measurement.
{"material": "P6₃/mmc Ti₃SiC₂(0001) on Fm-3m GeTe(111)", "family": "metals on semiconductors and insulators", "design": {"substrate": "GeTe Fm-3m", "film": "Ti3SiC2", "fit": 1}, "method": "One abrupt interface between two stoichiometric slabs in vacuum, at 0 K, with the film strained to the substrate. Indices are on the axes of each space group's standard setting. Each crystal was relaxed beforehand in r²SCAN+rVV10 in VASP. The learned potential PET-MAD ranked its faces and endings, and with D3 chose the arrangement, and but for magnetic metals and some other magnets set the film's thinning and inner displacements and each slab's far face, which DFT holds as they are. r²SCAN+rVV10 in our DFT code (PAW, 480 eV, dipole correction) relaxed up to 6 Å on each side of the interface, and the same atoms of each slab alone, for up to three pairs of endings. The values are those of the pair with the highest work of separation less the cost of its two cuts, which is the potential's less what the bare slabs gain in DFT. Band edges are those of the unstrained bulk crystals in HSE06, plus any spin–orbit shift from r²SCAN in VASP, lined up by the atoms' potentials in each slab's middle, and followed to the interface along any field there.", "check_against_measurements": {"summary": "The barriers were compared with published measurements on 249 pairs, whatever face was measured and with a pair's two barriers related by its measured gap, and were 0.45 eV off for electrons and 0.53 for holes (root mean square), with the largest misses on wide gaps. Their differences between two substrates under one metal beat predicting none, though for electrons only narrowly without the gaps of over 5 eV, but those between two metals on one substrate didn't: they were 0.44 eV off against 0.38, though 70% of those measured at 0.2 eV or more had the right sign. The works were compared with those of 62 pairs, mostly from liquid drops on ceramics or glass and then raised by 28% (the median by which the solid metals' calculated surface energies exceed their liquids' measured surface tensions), and were 0.76 J/m² too high on average, most of all on nitrides, SiC and diamond, and their differences were worse than predicting none (1.04 against 0.54 J/m²). The dipole is unchecked. Where two metals' barriers were calculated to differ by 0.65 eV or more, the measured difference was typically a third of that, so a ranking of metals is the calculation's, and may not hold in real contacts. The 25 electron barriers that were calculated at 0.6 eV or less, with 1.5 eV or more for holes, were 0.5 eV too low on average. About a fifth of the library was added after this comparison: most of its magnets, ordered alloys and semimetals, every crystal of over 24 atoms, and those with Pr, Nd or a noble gas. Eleven electron barriers with those metals, seven of them Cr's, were then 0.77 eV off, or 0.43 without Cr on BN, which was 2.2 eV too low. Three more were stopped unfinished.", "properties": {"electron barrier": {"bar": "missed, with an error in a change of substrate of 0.63 eV, against a bar of 0.40 and 1.31 for predicting no change", "least_change_taken_as_resolved": "0.65 eV"}, "hole barrier": {"bar": "missed, with an error in a change of substrate of 0.80 eV, against a bar of 0.40 and 1.71 for predicting no change", "least_change_taken_as_resolved": "0.8 eV"}}, "failed": {"a barrier's change between two metals on one substrate": "an error of 0.44 eV, against a bar of 0.40 and 0.38 for predicting no change", "work of separation": "an error in a change of 1.04 J/m², against a bar of 0.45 and 0.54 for predicting no change"}}, "known_limit": "Against measurements of liquid metals on crystals with a gap, this method's works of separation did worse than predicting no change. They are those of ideal, clean faces, and can be many times the measured ones, above all on diamond, SiC and nitrides. Our DFT code often warns that a k-mesh, which is shifted off Γ, lacks the crystal's symmetry. For 107 bulk crystals with that warning, the HSE06 gaps were within 0.1 eV of VASP's. Its effect on the slabs is untested.", "warnings": ["Spin–orbit coupling may close or invert GeTe's gap, which these edges don't allow for, so they may be out by a few tenths of an eV.", "Nothing tests how far the two crystals would react in time, or whether this interface could be grown. Other faces, endings or oxygen contents can give very different values."], "caution": "Some of these results are doubtful; see the notes after them.", "substrate": {"formula": "GeTe", "space_group": "Fm-3m", "lattice_lengths_A": [5.945, 5.945, 5.945], "face": "(111)", "cells_in_the_ending": 2, "outer_planes_before_relaxing": "Ge, Te₂ at 1.7 Å", "on_the_relaxed_bare_face": "each element's outermost atom lies at a depth of 0.0 Å for Ge and 1.3 Å for Te", "hse06_gap_eV": 0.28, "r2scan_rvv10_gap_without_spin_orbit_coupling_eV": 0.12, "spin_orbit_coupling_included": true, "bare_ionisation_energy_eV": 4.43, "bare_electron_affinity_eV": 4.15}, "film": {"formula": "Ti3SiC2", "space_group": "P6_3/mmc", "lattice_lengths_A": [3.066, 3.066, 17.651], "face": "(0001)", "cells_in_the_ending": 1, "outer_planes_before_relaxing": "Ti, C at 1.1 Å, Ti at 2.4 Å", "on_the_relaxed_bare_face": "each element's outermost atom lies at a depth of 0.0 Å for Ti, 1.0 Å for C and 6.6 Å for Si", "note": "The lattice lengths are the unstrained crystal's, and the bare levels the strained film's.", "bare_work_function_eV": 4.65}, "fit": "7 cells of Ti₃SiC₂(0001) on 4 of GeTe(111), with [1-540] along [01-1], in 61.2 Å² and 140 atoms; the film is strained by +3.6% and +3.6% in the plane and −2.7% along its normal", "values": {"electron_barrier_eV": -0.02, "hole_barrier_eV": 0.3, "work_of_separation_J_per_m2": 3.03, "shortest_distance_across_A": 2.73, "interface_dipole_eV": 0.52}, "standard_errors": {"electron_barrier_eV": 0.2, "hole_barrier_eV": 0.2, "interface_dipole_eV": 0.2}, "definitions": {"electron_barrier_eV": "The substrate's conduction edge less the Fermi level.", "hole_barrier_eV": "The Fermi level less the substrate's valence edge.", "work_of_separation_J_per_m2": "The energy to part the interface into two relaxed slabs, with the film still strained.", "shortest_distance_across_A": "The shortest distance between an atom of the substrate and one of the film.", "interface_dipole_eV": "How far joining raises the film's levels against the substrate's, from where a common vacuum level puts them.", "standard_errors": "Rough allowances for tied endings, a field in a slab, charge in r²SCAN's bands or a semimetal's gap on the k-mesh. They aren't statistical, and leave out the method's own error."}, "search": ["the learned potential PET-MAD, with D3's dispersion, relaxed 32 placings of 2 pairs of endings, and has a work of separation of 3.27 J/m² for this one", "GeTe(111) is made neutral by a partly filled outer plane, and ends, before relaxing and in 2 cells of its face, in Ge, Te₂ at 1.7 Å", "Ti₃SiC₂ ends, before relaxing and in one cell of its face, in Ti, C at 1.1 Å, Ti at 2.4 Å"], "other_endings": [], "bonding": "shortest distance across 2.73 Å (Ti–Te, the film's atom first); contacts within 1.17 times their covalent radii and 0.7 Å of both atoms' shortest: Ti–Te 18.0 per nm² at 2.73–2.97 Å, Ti–Ge 9.8 per nm² at 2.74–2.83 Å", "structure": {"cell_A": [[4.204, 7.281, 0.0], [-8.407, 0.0, 0.0], [0.0, 0.0, 53.76]], "symbols": "Ge Te Te Ge Ge Te Te Ge Ge Te Te Ge Ge Te Te Ge Ge Te Te Ge Ge Te Te Ge Ge Te Te Ge Ge Te Te Ge Ge Te Te Ge Ge Te Te Ge Ge Te Te Ge Ge Te Te Ge Ge Te Te Ge Ge Te Te Ge Si Ti C Ti C Ti Si Ti C Ti C Ti Si Ti C Ti C Ti Si Ti C Ti C Ti Si Ti C Ti C Ti Si Ti C Ti C Ti Si Ti C Ti C Ti Si Ti C Ti C Ti Si Ti C Ti C Ti Si Ti C Ti C Ti Si Ti C Ti C Ti Si Ti C Ti C Ti Si Ti C Ti C Ti Si Ti C Ti C Ti", "substrate_atoms": 56, "positions_from_the_learned_potential_A": [[-2.09, 6.06, 6.66], [-4.19, 4.82, 8.03], [-2.1, 1.15, 8.05], [0.01, 0.04, 9.58], [-2.1, 3.71, 10.1], [-2.1, 6.01, 11.65], [-4.2, 2.41, 11.57], [-2.1, 1.21, 13.33], [-0.0, 4.85, 13.33], [-4.2, 7.28, 15.05], [-2.1, 3.64, 15.05], [-4.2, 2.43, 16.77], [-2.1, 6.07, 16.77], [-2.1, 1.21, 18.48], [-0.0, 4.85, 18.48], [-2.1, 3.64, 20.2], [4.2, 7.28, 20.2], [-4.2, 2.43, 21.91], [-2.1, 6.07, 21.91], [-4.2, 4.85, 23.63], [-2.1, 1.21, 23.63], [-1.87, 3.58, 25.35], [-0.07, 0.05, 25.4], [-3.13, 4.94, 27.41], [-4.49, 2.78, 27.42], [-4.7, 6.25, 29.65], [-2.6, 1.4, 29.56], [-2.27, 4.26, 29.67], [2.12, 6.06, 6.66], [0.01, 4.82, 8.03], [-6.3, 1.15, 8.05], [-4.2, 0.04, 9.58], [2.11, 3.71, 10.1], [2.1, 6.01, 11.65], [0.0, 2.41, 11.57], [-6.31, 1.21, 13.33], [-4.2, 4.85, 13.33], [0.0, 7.28, 15.05], [-6.31, 3.64, 15.05], [0.0, 2.43, 16.77], [2.1, 6.07, 16.77], [-6.31, 1.21, 18.48], [-4.2, 4.85, 18.48], [2.1, 3.64, 20.2], [-0.0, 7.28, 20.2], [0.0, 2.43, 21.91], [2.1, 6.07, 21.91], [0.0, 4.85, 23.63], [-6.31, 1.21, 23.63], [2.0, 3.66, 25.56], [-0.0, 7.24, 25.27], [1.92, 6.2, 26.85], [-0.04, 2.35, 26.97], [0.52, 4.68, 29.5], [-5.91, 0.29, 29.6], [-5.33, 3.27, 29.7], [0.78, 5.31, 47.1], [1.38, 3.57, 45.01], [-0.42, 3.92, 43.93], [0.78, 5.31, 42.68], [1.38, 3.57, 41.41], [-0.42, 3.92, 40.34], [0.78, 5.3, 38.38], [-0.42, 3.92, 36.41], [1.38, 3.57, 35.34], [0.77, 5.32, 34.09], [-0.42, 3.93, 32.84], [1.41, 3.56, 31.86], [-2.22, 4.27, 47.1], [-1.62, 2.53, 45.01], [-3.42, 2.88, 43.93], [-2.22, 4.27, 42.68], [-1.62, 2.53, 41.41], [-3.42, 2.88, 40.34], [-2.22, 4.26, 38.38], [-3.43, 2.88, 36.41], [-1.63, 2.53, 35.34], [-2.22, 4.28, 34.1], [-3.42, 2.87, 32.84], [-1.65, 2.57, 31.84], [0.18, 2.19, 47.1], [-7.63, 0.45, 45.01], [-1.02, 0.8, 43.93], [0.18, 2.19, 42.68], [-7.63, 0.45, 41.41], [-1.02, 0.8, 40.34], [0.18, 2.18, 38.38], [-1.02, 0.8, 36.41], [-7.63, 0.44, 35.34], [0.17, 2.17, 34.09], [-1.03, 0.79, 32.8], [-7.62, 0.4, 31.79], [-5.23, 3.23, 47.1], [-4.62, 1.49, 45.01], [-6.43, 1.84, 43.93], [-5.23, 3.23, 42.68], [-4.62, 1.49, 41.41], [-6.43, 1.84, 40.34], [-5.23, 3.22, 38.38], [-6.43, 1.84, 36.41], [-4.63, 1.48, 35.34], [-5.22, 3.22, 34.11], [-6.42, 1.82, 32.83], [-4.63, 1.51, 31.75], [-2.82, 1.15, 47.1], [1.98, 6.69, 45.01], [0.18, 7.04, 43.93], [-2.82, 1.15, 42.68], [1.98, 6.69, 41.41], [0.18, 7.04, 40.34], [-2.82, 1.14, 38.38], [0.18, 7.04, 36.41], [1.98, 6.69, 35.34], [-2.83, 1.13, 34.09], [0.17, 7.04, 32.77], [1.98, 6.72, 31.75], [-4.63, 6.35, 47.1], [-4.02, 4.61, 45.01], [2.58, 4.96, 43.93], [-4.63, 6.35, 42.68], [-4.02, 4.61, 41.41], [2.58, 4.96, 40.34], [-4.63, 6.34, 38.38], [2.58, 4.96, 36.41], [-4.03, 4.61, 35.35], [-4.64, 6.34, 34.09], [2.57, 4.97, 32.81], [-4.03, 4.59, 31.79], [-5.83, 0.11, 47.1], [-1.02, 5.65, 45.01], [-2.82, 6.0, 43.93], [-5.83, 0.1, 42.68], [-1.02, 5.65, 41.41], [-2.82, 6.0, 40.34], [-5.83, 0.1, 38.38], [-2.83, 6.0, 36.41], [-1.02, 5.65, 35.34], [-5.82, 0.1, 34.08], [-2.82, 5.99, 32.81], [-1.03, 5.64, 31.75]], "relaxed_positions_A": [[-2.09, 6.06, 6.66], [-4.19, 4.82, 8.03], [-2.1, 1.15, 8.05], [0.01, 0.04, 9.58], [-2.1, 3.71, 10.1], [-2.1, 6.01, 11.65], [-4.2, 2.41, 11.57], [-2.1, 1.21, 13.33], [0.0, 4.85, 13.33], [-4.2, 7.28, 15.05], [-2.1, 3.64, 15.05], [-4.2, 2.43, 16.77], [-2.1, 6.07, 16.77], [-2.1, 1.21, 18.48], [0.0, 4.85, 18.48], [-2.1, 3.64, 20.2], [4.2, 7.28, 20.2], [-4.2, 2.43, 21.91], [-2.1, 6.07, 21.91], [-4.2, 4.85, 23.63], [-2.1, 1.21, 23.63], [-1.91, 3.58, 25.32], [-0.08, 0.0, 25.37], [-3.13, 4.96, 27.41], [-4.48, 2.78, 27.42], [-4.71, 6.26, 29.65], [-2.62, 1.4, 29.57], [-2.28, 4.33, 29.69], [2.12, 6.06, 6.66], [0.01, 4.82, 8.03], [-6.3, 1.15, 8.05], [-4.2, 0.04, 9.58], [2.11, 3.71, 10.1], [2.1, 6.01, 11.65], [0.0, 2.41, 11.57], [-6.31, 1.21, 13.33], [-4.2, 4.85, 13.33], [0.0, 7.28, 15.05], [-6.31, 3.64, 15.05], [0.0, 2.43, 16.77], [2.1, 6.07, 16.77], [-6.31, 1.21, 18.48], [-4.2, 4.85, 18.48], [2.1, 3.64, 20.2], [0.0, 7.28, 20.2], [0.0, 2.43, 21.91], [2.1, 6.07, 21.91], [0.0, 4.85, 23.63], [-6.31, 1.21, 23.63], [2.04, 3.64, 25.49], [-0.04, 7.21, 25.27], [1.93, 6.16, 26.8], [-0.01, 2.38, 26.91], [0.47, 4.58, 29.46], [-5.91, 0.28, 29.63], [-5.29, 3.23, 29.72], [0.79, 5.33, 47.12], [1.39, 3.6, 45.03], [-0.41, 3.94, 43.96], [0.79, 5.33, 42.7], [1.39, 3.6, 41.44], [-0.41, 3.94, 40.37], [0.79, 5.33, 38.4], [-0.41, 3.94, 36.43], [1.39, 3.59, 35.36], [0.78, 5.33, 34.1], [-0.41, 3.94, 32.83], [1.4, 3.56, 31.83], [-2.21, 4.29, 47.12], [-1.61, 2.56, 45.03], [-3.41, 2.9, 43.96], [-2.21, 4.29, 42.7], [-1.61, 2.55, 41.44], [-3.41, 2.9, 40.37], [-2.21, 4.29, 38.4], [-3.42, 2.9, 36.43], [-1.62, 2.55, 35.36], [-2.21, 4.29, 34.11], [-3.4, 2.89, 32.83], [-1.63, 2.58, 31.82], [0.19, 2.21, 47.12], [-7.62, 0.48, 45.03], [-1.01, 0.82, 43.96], [0.19, 2.21, 42.7], [-7.62, 0.47, 41.44], [-1.01, 0.82, 40.37], [0.19, 2.21, 38.4], [-1.01, 0.82, 36.43], [-7.62, 0.47, 35.36], [0.18, 2.19, 34.1], [-1.03, 0.81, 32.81], [-7.62, 0.42, 31.79], [-5.21, 3.25, 47.12], [-4.61, 1.52, 45.03], [-6.41, 1.86, 43.96], [-5.22, 3.25, 42.7], [-4.61, 1.51, 41.44], [-6.41, 1.86, 40.37], [-5.22, 3.25, 38.4], [-6.42, 1.86, 36.43], [-4.62, 1.51, 35.36], [-5.21, 3.23, 34.12], [-6.41, 1.84, 32.83], [-4.63, 1.5, 31.75], [-2.81, 1.17, 47.12], [1.99, 6.72, 45.03], [0.19, 7.06, 43.96], [-2.81, 1.17, 42.7], [1.99, 6.72, 41.44], [0.19, 7.06, 40.37], [-2.81, 1.17, 38.4], [0.19, 7.06, 36.43], [1.98, 6.71, 35.36], [-2.82, 1.16, 34.1], [0.19, 7.06, 32.79], [2.0, 6.73, 31.77], [-4.61, 6.37, 47.12], [-4.01, 4.64, 45.03], [2.59, 4.98, 43.96], [-4.61, 6.37, 42.7], [-4.01, 4.64, 41.44], [2.59, 4.98, 40.37], [-4.61, 6.37, 38.4], [2.59, 4.98, 36.43], [-4.02, 4.63, 35.36], [-4.62, 6.36, 34.11], [2.57, 4.97, 32.81], [-4.03, 4.62, 31.8], [-5.81, 0.13, 47.12], [-1.01, 5.68, 45.03], [-2.81, 6.02, 43.96], [-5.82, 0.13, 42.7], [-1.01, 5.68, 41.44], [-2.81, 6.02, 40.37], [-5.82, 0.13, 38.4], [-2.81, 6.02, 36.43], [-1.02, 5.67, 35.36], [-5.82, 0.12, 34.1], [-2.82, 6.02, 32.81], [-1.01, 5.67, 31.74]], "largest_force_eV_per_A": 0.024}, "notes_on_the_results": {"warnings": ["GeTe's bare levels, and so the dipole, are those of its partly filled plane, and may be far from a real surface's. So may the line-up, where the crystals hardly bond.", "The Fermi level has reached r²SCAN's own conduction band, whose carriers hold it back, so the barriers are less sure. The edges are read just behind the relaxed atoms.", "A negative barrier's size isn't reliable, since the edges were corrected after the charge had settled, and the k-mesh misses the band's extremum. It means that there is little or no barrier, and that the other is about the gap.", "The joined cell has rearranged, moving an atom of Te in GeTe by 1.7 Å, and another search could end elsewhere."]}, "run_times": ["structure search with the learned potential PET-MAD and D3 (140 atoms): 299 s on 16 vCPUs (AMD EPYC).", "r²SCAN+rVV10 potentials and edges of a bulk crystal in our DFT code (2 atoms): 3 s on 16 vCPUs (AMD EPYC).", "HSE06 band edges of a bulk crystal in our DFT code (2 atoms): 5 s on 16 vCPUs (AMD EPYC).", "r²SCAN+rVV10 relaxation of a slab in our DFT code, 3 runs (56 to 140 atoms): 77 to 202 s each on 16 vCPUs (AMD EPYC, Intel Xeon).", "r²SCAN+rVV10 single point of a slab in our DFT code (140 atoms): 326 s on 60 vCPUs (AMD EPYC).", "r²SCAN+rVV10 single point of a slab in our DFT code, 2 runs (56 to 84 atoms): 88 to 189 s each on 16 vCPUs (AMD EPYC)."]}